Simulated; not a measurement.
{"property": "energy of slip along a plane", "host": "Rh", "host_structure": "fcc", "slip": "slip by 1/6[1 1 -2] on (1 1 1), beside an intrinsic fault, as in twinning", "series": ["The slip by 1/6[1 1 -2] on (1 1 1), beside an intrinsic fault, as in twinning in fcc crystals", "Slip in fcc Rh"], "definition": "It's the generalised stacking-fault energy: the excess over the perfect crystal, for each unit of area, as the crystal above a plane slips on that below. Its highest value is the unstable fault energy, and isn't a dislocation's Peierls barrier. On the straight path the atoms and the cell relax only along the normal. No atom relaxes along the vector, and the plane keeps its smallest cell, so a lower route may exist.", "method": "r²SCAN, with plane waves and PAW, in a leaning periodic cell of 10 atoms with no vacuum, and one slip plane in its 22 Å. The learned potential PET-MAD mapped 77 shifts, up to 0.5 Å to either side of the straight path. It found no route over 4% lower, and r²SCAN's top fell by under 2% when it was shaken and freed sideways. The plane waves faded out smoothly about a cutoff of 450 eV, with Gaussian smearing of 0.2 eV, and energies are taken to zero width. It was relaxed on 17×17×2 k-points, and its energy is on 32×32×4. The DFT code's search for lower electronic states ran on each final structure, and included magnetic ones. PBEsol, RPBE and LDA repeated the highest points and the end as single points on r²SCAN's structures, at 360, 360 and 360 eV. The structures were scaled by 0.995 for PBEsol, 1.014 for RPBE and 0.988 for LDA, which brings the pure host to that functional's own volume. There is no spin–orbit coupling, and no vibration or temperature. Neighbours are listed out to 3.28 Å, or to 1.22 times the nearest one's distance if that is more.", "known_errors": "The energy of slip hasn't been checked against measurements. Cells half as long again moved six curves' tops by 0.3% on average. A search on a wider grid, with about four times the points, found no lower unbroken path for any of 20 curves drawn at random.", "geometry_r2SCAN": {"vector_in_the_printed_cells_ang": [1.344, 0.776, 0.0], "its_length_ang": 1.552, "gap_between_the_atomic_planes_ang": 2.195}, "straight_path": {"highest_energy_mJ_per_m2": {"r2SCAN": 648, "PBEsol": 669, "RPBE": 559, "LDA": 701}, "agreement": "The methods agree on the sign. They span 142, or 22% of their mean size.", "its_share_of_the_vector": 0.5, "steepest_slope_r2SCAN_GPa": 8.2, "curve_r2SCAN": {"share_of_the_vector": [0.0, 0.1, 0.2, 0.3, 0.4, 0.5, 0.6, 0.7, 0.8, 0.9, 1.0], "energy_mJ_per_m2": [249, 301, 419, 539, 621, 648, 615, 528, 405, 287, 235], "restoring_stress_GPa": [0.0, 6.1, 8.18, 6.79, 3.62, -0.16, -3.91, -6.99, -8.25, -6.1, 0.0], "expansion_along_the_normal_ang": [0.0, 0.01, 0.03, 0.05, 0.06, 0.07, 0.06, 0.05, 0.03, 0.01, 0.0], "shortest_distance_across_the_plane_ang": ["Rh–Rh 2.69", "Rh–Rh 2.65", "Rh–Rh 2.64", "Rh–Rh 2.64", "Rh–Rh 2.64", "Rh–Rh 2.64", "Rh–Rh 2.64", "Rh–Rh 2.64", "Rh–Rh 2.64", "Rh–Rh 2.66", "Rh–Rh 2.69"]}, "at_the_highest_point_r2SCAN": {"on_the_coarser_mesh_mJ_per_m2": 658, "nearest_inequivalent_atoms": [{"element": "Rh", "height_ang": -3.33, "neighbours_ang": "12 Rh at 2.688", "bader_charge_e": 0.0}, {"element": "Rh", "height_ang": -1.14, "neighbours_ang": "2 Rh at 2.644, 9 Rh at 2.688, 2 Rh at 3.256", "bader_charge_e": 0.0}, {"element": "Rh", "height_ang": 1.14, "neighbours_ang": "2 Rh at 2.644, 3 Rh at 2.681, 6 Rh at 2.688, 2 Rh at 3.256", "bader_charge_e": -0.01}, {"element": "Rh", "height_ang": 3.33, "neighbours_ang": "6 Rh at 2.683, 6 Rh at 2.688", "bader_charge_e": 0.01}], "cell_ang": [[2.688, 0.0, 0.0], [1.344, 2.328, 0.0], [-0.672, -0.388, 22.016]], "atoms_ang": ["Rh 1.344 0.776 1.063", "Rh 2.688 1.552 3.259", "Rh 0.000 0.000 5.447", "Rh 1.344 0.776 7.642", "Rh 0.000 0.000 9.838", "Rh 2.016 1.164 12.115", "Rh 3.360 1.940 14.302", "Rh 0.672 0.388 16.493", "Rh 2.016 1.164 18.688", "Rh 3.360 1.940 20.883"]}}, "energy_at_the_straight_path's_end_mJ_per_m2": {"r2SCAN": 235, "PBEsol": 212, "RPBE": 184, "LDA": 223}, "perfect_crystal_r2SCAN": {"space_group": "Fm-3m (225)", "unstrained_cell_to_which_the_indices_refer": {"a_ang": 3.801, "b_ang": 3.801, "c_ang": 3.801, "alpha": 90.0, "beta": 90.0, "gamma": 90.0}, "bulk_modulus_at_fixed_shape_and_sites_GPa": 281, "atoms": [{"element": "Rh", "neighbours_ang": "12 Rh at 2.688", "bader_charge_e": 0.0}]}, "run_times": ["r²SCAN relaxation of the perfect crystal, in the DFT code (1 atoms): 13 s on 8 vCPUs (AMD EPYC).", "a search of paths of slip on the learned potential PET-MAD (6 atoms): 20 s on 16 vCPUs (Intel Xeon).", "r²SCAN single points of the perfect crystal, in the DFT code (10 atoms): 206 s on 8 vCPUs (AMD EPYC).", "r²SCAN relaxations and single points along a slip, in the DFT code, 2 runs (10 atoms): 339 to 1,840 s each on 16 vCPUs (AMD EPYC).", "PBEsol search for the perfect crystal's volume, in the DFT code (1 atoms): 7 s on 8 vCPUs (AMD EPYC).", "PBEsol single points on r²SCAN's structures, in the DFT code (10 atoms): 109 s on 16 vCPUs (AMD EPYC).", "RPBE search for the perfect crystal's volume, in the DFT code (1 atoms): 8 s on 8 vCPUs (AMD EPYC).", "RPBE single points on r²SCAN's structures, in the DFT code (10 atoms): 161 s on 16 vCPUs (AMD EPYC).", "LDA search for the perfect crystal's volume, in the DFT code (1 atoms): 5 s on 8 vCPUs (AMD EPYC).", "LDA single points on r²SCAN's structures, in the DFT code (10 atoms): 107 s on 16 vCPUs (AMD EPYC)."]}